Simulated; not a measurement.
{"series": "Adsorption of SiMe3Cl on the hydroxylated (100) faces of Si and Ge", "what_changes": "the share of Ge", "about": "These values are gathered from the members' own records, and the series may have further members that aren't given here. A pair of members is compared in the methods that have both. The methods disagree on it if two put it in opposite orders, each by more than any stated margin, and it's otherwise too close to tell if one is within that margin. Signs are counted likewise. A percentage is null where the mean size is within the margin. Agreement between methods doesn't show that they're right.", "quantities": [{"quantity": "adsorption energy, in eV", "methods_and_checks": ["Plane-wave PAW DFT, with one adsorbate in a periodic slab's cell. A learned potential proposed the poses, r²SCAN+rVV10 relaxed the best, and the other functionals took its lowest structure, which they relaxed again on metals and left as it was elsewhere, so another form may be lower in them. Each value is for the lowest structure found in which the adsorbate stays whole, counted from the clean slab and the free adsorbate, and is negative for binding. A member that reacted in every start, or in effect in its lowest structure, is missing. Reactions weren't searched for and no barrier was calculated, so a member with no remark on a lower product may be only metastable too. Members can also differ in their cell, as each one's coverage shows, and unlike surfaces in their slab's thickness and in how fully they're ended."], "members": [{"member": "Si(100)-(2×1), with one OH and one H on each dimer, and every OH on the same side of the row", "note": "0.8 per nm²; hydrogen-bonded; counted from a metastable form of the clean slab; its class is unchecked against measurements", "r²SCAN+rVV10": -0.47, "rev-vdW-DF2": -0.46, "RPBE-D3": -0.46, "HSE06-D3": -0.53, "ωB97M-V": -0.49}, {"member": "Si₀.₅Ge₀.₅(100), with OH on each dimer's Si and H on its Ge, on alternate sides of the row", "note": "0.8 per nm²; hydrogen-bonded; its class is unchecked against measurements", "r²SCAN+rVV10": -0.53, "rev-vdW-DF2": -0.52, "RPBE-D3": -0.5, "HSE06-D3": -0.63, "ωB97M-V": -0.56}, {"member": "Ge(100)-(2×1), with one OH and one H on each dimer, and every OH on the same side of the row", "note": "0.8 per nm²; hydrogen-bonded; the search also met a lower product of a reaction, at -0.94 eV in r²SCAN+rVV10; its class is unchecked against measurements", "r²SCAN+rVV10": -0.53, "rev-vdW-DF2": -0.48, "RPBE-D3": -0.45, "HSE06-D3": -0.56, "ωB97M-V": -0.55}], "agreement": {"margin": 0.05, "all methods": {"on_each_member's_sign": {"agree": 3, "disagree": 0}, "on_each_pair's_order": {"agree": 0, "disagree": 0, "too_close_to_tell": 3}}, "rev-vdW-DF2 against r²SCAN+rVV10": {"on_each_member's_sign": {"agree": 3, "disagree": 0}, "on_each_pair's_order": {"agree": 1, "disagree": 0, "too_close_to_tell": 2}, "mean_difference": 0.0233, "mean_absolute_difference_as_percent_of_the_mean_size": 4.6, "mean_absolute_difference_in_changes_between_members_as_percent_of_their_mean_size": null}, "RPBE-D3 against r²SCAN+rVV10": {"on_each_member's_sign": {"agree": 3, "disagree": 0}, "on_each_pair's_order": {"agree": 0, "disagree": 0, "too_close_to_tell": 3}, "mean_difference": 0.04, "mean_absolute_difference_as_percent_of_the_mean_size": 7.8, "mean_absolute_difference_in_changes_between_members_as_percent_of_their_mean_size": null}, "HSE06-D3 against r²SCAN+rVV10": {"on_each_member's_sign": {"agree": 3, "disagree": 0}, "on_each_pair's_order": {"agree": 1, "disagree": 0, "too_close_to_tell": 2}, "mean_difference": -0.0633, "mean_absolute_difference_as_percent_of_the_mean_size": 12.4, "mean_absolute_difference_in_changes_between_members_as_percent_of_their_mean_size": null}, "ωB97M-V against r²SCAN+rVV10": {"on_each_member's_sign": {"agree": 3, "disagree": 0}, "on_each_pair's_order": {"agree": 2, "disagree": 0, "too_close_to_tell": 1}, "mean_difference": -0.0233, "mean_absolute_difference_as_percent_of_the_mean_size": 4.6, "mean_absolute_difference_in_changes_between_members_as_percent_of_their_mean_size": null}}}]}